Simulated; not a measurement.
{"film": "amorphous In–Ga–Zn oxide (In:Ga:Zn = 1:3:6)", "defect": "one Cl in place of an O", "series": "Cl atoms in place of O in amorphous In–Ga–Zn oxide (In:Ga:Zn = 1:3:6), from site to site", "method": "Plane-wave PAW DFT in our DFT code, at the one k-point (¼, ¼, ¼) and at the film's own fixed lattice. r²SCAN found the structures, with the middle of a smooth cutoff at 330 eV in the searches and then at 540 eV. HSE06, DD-PBE0 and HISS are single points at those structures, at 510 eV. DD-PBE0 has 1/ε∞ = 0.288 of exact exchange, by the film's calculated ε∞, and HISS is a double range-separated hybrid. An even number of electrons was relaxed without spin, and then tested for a lower magnetic state in r²SCAN, but not in the hybrids. \"HSE06, relaxed\" is no single point, but has each structure converged again in HSE06. At each charge DFT relaxed starting structures about the site. Where a first round of those gave a form of the wanted sort, with an even number of electrons, a learned potential proposed more. The lowest form of that sort was taken, which needn't be the lowest in the cell. Where hops were searched, it then settled, step by step, into any lower minimum that it reaches with its charge kept, either over less than 0.2 eV or, if that minimum is no hop away, by a way no higher than its lowest hop. The film wasn't annealed about it. At +1 it's the ion Cl⁻ at the chosen O's site, or within 2.5 Å of it. At −1, r²SCAN searched for a form that traps two further electrons on metals, of which one lies within 4.2 Å of that site or of the ion. Where there is none, or the level (+1/−1) lies over the conduction edge, it's a shallow donor as far as this search shows, and any such trap is at most metastable. Its starts had the ion at or beside its site, so that form and level are for an ion that has had no time to diffuse away. Parting into a neutral vacancy and a distant ion is often lower, and is estimated apart, where both were calculated. That adds the vacancy's formation energy to that of the added ion that is its cell's lowest in r²SCAN, with no interaction or barrier. Charge 0 wasn't searched, since all three traps of one electron that we tested gave it to the band in a larger cell. A hop moves the defect by over 1.5 Å, or changes which anions are bonded to each other. It keeps its charge all the way, and in r²SCAN has a barrier back of at least 0.15 eV. Ways on which the charge leaves for a band weren't aimed at, and don't count. A move of under 2.5 Å counts only if the ion both loses a metal and gains one. Changing places with an O was hardly searched. A hop may only cross the void that it's in, and leaving that can take several times as much, so the lowest doesn't show how mobile it is. Its hops were aimed at places between the film's atoms. Most leave its own site vacant, though an O may move in. Those by way of a second vacancy, which may be far lower, weren't searched. A hop's barrier is r²SCAN's highest saddle over the start, with no zero-point energy or correction for images. Where it has several, those within 0.1 eV of that one were tested too, and some lower ones, as where its prefactor is large. Its rate adds the waiting time over any of them that lengthens the wait by a quarter or more in some method. An untested one may still be the slowest. A rate is along that one way, and counts no time in any minimum but the start. A hop's end may fall further. A single hop may be undone, so these aren't the activation energies of diffusion. Climbing-image nudged elastic bands (NEBs) ran towards the likeliest neighbouring minima. A saddle was sought at each hump, and any that converged was relaxed down both sides, until saddles, or NEBs with no hump, joined the two ends, or a few rounds had run. The lowest hops found are given, with each sort of end in turn. Rates are from harmonic transition-state theory with quantum modes and no thermal expansion, times Skodje and Truhlar's tunnelling factor for a parabolic barrier. A prefactor is one saddle's rate divided by exp(−barrier/kT), so it includes the zero-point energy, which the barrier leaves out. Every method's rate has r²SCAN's prefactor, in which any other mode within 15 cm⁻¹ of zero counts as 15. The modes are the whole cell's, at the lower cutoff. Structures and charges are r²SCAN's. A way that was still unjoined after a few rounds of NEBs was dropped, unless those put it under every joined hop, in which case more were run. In, Ga and Zn count as bonded to O, F or N within 2.65, 2.35 and 2.5 Å, and to Cl within 0.35 more. Two anions are bonded within 2.1 Å, or 2.3 with Cl. A metal's count of O leaves out an added O₂. Its bond to O is broken or made if it passes that length by 0.15 Å on both sides.", "film's_making": "The film is modelled by 8 cubic, periodic and stoichiometric cells of 154 atoms, with no surface and no hydrogen of their own. A learned potential cooled each from a melt, at 10 K/ps from 1,900 to 700 K, at no pressure. r²SCAN relaxed the cells to zero pressure, though a cube keeps a shear stress of about 1 GPa, and aged them: it put a vacancy (neutral, and +2) or a proton at each O, or a hydride beside each metal atom, relaxed, undid that and relaxed again, and kept any form that was over 0.04 eV lower with no O–O or metal–metal bond. A wider search can still find lower ones. A sputtered or ALD film isn't made so, and its structure may differ.", "known_errors": "At 14 sites of seven such defects in two compositions, r²SCAN's search was repeated with about twice the starts and paths. Two, of F and Cl in an O's place, found lower starts and hadn't ended. Of the others' 14 lowest barriers, eight stayed within 0.05 eV, and six fell, by 3 to 23%, so a lower hop is often missed. Converged again in cells four times as large, in r²SCAN at the lower cutoff, 13 barriers moved by 0.06 eV (root mean square; 4% of their mean), and one of them by about 20%. Another, which moves 26 atoms, didn't converge there. At the same structures, 94 r²SCAN barriers, none of them O₂'s, differed in VASP by 0.05 eV (root mean square; 4% of their mean), and the oxide ion's by 9%. Against the RPA at the same structures, 131 barriers of F, Cl, N₂ and the oxide ion differed by 8% in r²SCAN, 4% in HSE06, 5% in DD-PBE0 and 14% in HISS (root mean squares, over their mean of 1.3 eV). These defects' prefactors weren't tested, and nor was the harmonic approximation.", "lab_check": "We know of no measured barrier or rate that is surely this defect's, so these values are unchecked.", "cell": {"atoms": "In7 Ga21 Zn42 O84", "side_Å": 12.59, "film's_density_g/cm³": 5.44}, "site": "cell 7, site 91 (Zn4), an O that was chosen at random, apart from its cell's others", "charges": [{"charge": "+1", "start": {"it_is": "a chloride ion", "its_anions": [{"atom": "Cl", "its_metals_(and_how_many_O_each_has)": "Zn at 2.30 Å (3 O), Zn at 2.39 Å (3 O), Zn at 2.54 Å (4 O), Zn at 2.74 Å (3 O)", "Bader_charge_e": -0.63}]}, "search": "18 relaxations at neighbouring places, 5 NEBs and 0 saddles, some of which may be the same", "hops": "None with a converged saddle, and its charge and spin kept all the way, was found within about 3.5 eV, which doesn't show that there is none."}], "note_on_the_runs": "A run of rough relaxations has up to four, with the time of all and the steps of the longest.", "run_times": ["rough r²SCAN relaxations of a search, in our DFT code, 5 runs (154 atoms): 536 to 1,858 s each on 4 vCPUs (AMD EPYC, Intel Xeon).", "rough r²SCAN bands, with their saddles and descents, in our DFT code, 5 runs (154 atoms): 149 to 1,744 s each on 4 vCPUs (AMD EPYC, Intel Xeon)."]}